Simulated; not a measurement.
{"formula": "InGeF5", "space_group": "Immm", "property": "Bader charges", "method": {"name": "r²SCAN, with Bader's analysis of the density", "program": "our DFT code", "known_error": "In our tests on over 100 crystals, our DFT code's and VASP's mean charges of an element differed by 0.01 e in the median, and by about 0.3 e at most, in perchlorates, where our DFT code's match a calculation with all the electrons."}, "notes": ["A Bader charge is not an oxidation state: in a salt it's usually smaller, and in an alloy it also counts how the atoms share the space.", "Our own script averages the atoms' charges, and gives any maximum of the density on a bond between two like atoms of a non-metal or metalloid to those atoms.", "The remaining notes are on the crystal's structure and ground state.", "The gap of a halide in r²SCAN is typically 25 to 35% too narrow, by our tests."], "values": {"mean_charges_e": {"In": 2.22, "Ge": 1.61, "F": -0.77}, "mean_basin_volumes_Å3": {"In": 11.1, "Ge": 15.9, "F": 16.9}}, "structure": {"cell": {"a": 4.098, "b": 6.768, "c": 8.292}, "sites": [["In", "2a", 0, 0, 0], ["Ge", "2c", 0.5, 0.5, 0], ["F", "2b", 0, 0.5, 0.5], ["F", "4g", 0, 0.307, 0], ["F", "4i", 0, 0, 0.2502]], "relaxed_in": "r²SCAN", "starting_structure": "a guess, made by putting other elements into a known structure and scaling its cell"}, "ground_state": {"method": "r²SCAN", "program": "our DFT code", "energy_above_hull_meV_per_atom": 145, "magnetic_order": "none"}, "notes_on_the_results": {"notes": ["The basins leave out 3% of the cell, where the density is under 0.001 electrons per bohr³."]}, "run_times": {"this_property": ["Our DFT code, r²SCAN single point with Bader charges (7 atoms, 360 k-points): 16 s on 4 vCPUs (AMD EPYC)."]}}